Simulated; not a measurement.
{"material": "Pm-3m PrCd(110) on Fm-3m Mg₂Ge(110)", "family": "metals on semiconductors and insulators", "design": {"substrate": "Mg2Ge", "film": "PrCd", "fit": 1}, "method": "One abrupt interface between two stoichiometric slabs in vacuum, at 0 K, with the film strained to the substrate. Indices are on the axes of each space group's standard setting. Each crystal was relaxed beforehand in r²SCAN+rVV10 in VASP. The learned potential PET-MAD ranked its faces and endings, and with D3 chose the arrangement, and but for magnetic metals and some other magnets set the film's thinning and inner displacements and each slab's far face, which DFT holds as they are. r²SCAN+rVV10 in our DFT code (PAW, 480 eV, dipole correction) relaxed up to 6 Å on each side of the interface, and the same atoms of each slab alone, for up to three pairs of endings. The values are those of the pair with the highest work of separation less the cost of its two cuts, which is the potential's less what the bare slabs gain in DFT. Band edges are those of the unstrained bulk crystals in HSE06, plus any spin–orbit shift from r²SCAN in VASP, lined up by the atoms' potentials in each slab's middle, and followed to the interface along any field there.", "check_against_measurements": {"summary": "The barriers were compared with published measurements on 249 pairs, whatever face was measured and with a pair's two barriers related by its measured gap, and were 0.45 eV off for electrons and 0.53 for holes (root mean square), with the largest misses on wide gaps. Their differences between two substrates under one metal beat predicting none, though for electrons only narrowly without the gaps of over 5 eV, but those between two metals on one substrate didn't: they were 0.44 eV off against 0.38, though 70% of those measured at 0.2 eV or more had the right sign. The works were compared with those of 62 pairs, mostly from liquid drops on ceramics or glass and then raised by 28% (the median by which the solid metals' calculated surface energies exceed their liquids' measured surface tensions), and were 0.76 J/m² too high on average, most of all on nitrides, SiC and diamond, and their differences were worse than predicting none (1.04 against 0.54 J/m²). The dipole is unchecked. Where two metals' barriers were calculated to differ by 0.65 eV or more, the measured difference was typically a third of that, so a ranking of metals is the calculation's, and may not hold in real contacts. The 25 electron barriers that were calculated at 0.6 eV or less, with 1.5 eV or more for holes, were 0.5 eV too low on average. About a fifth of the library was added after this comparison: most of its magnets, ordered alloys and semimetals, every crystal of over 24 atoms, and those with Pr, Nd or a noble gas. Eleven electron barriers with those metals, seven of them Cr's, were then 0.77 eV off, or 0.43 without Cr on BN, which was 2.2 eV too low. Three more were stopped unfinished.", "properties": {"electron barrier": {"bar": "missed, with an error in a change of substrate of 0.63 eV, against a bar of 0.40 and 1.31 for predicting no change", "least_change_taken_as_resolved": "0.65 eV"}, "hole barrier": {"bar": "missed, with an error in a change of substrate of 0.80 eV, against a bar of 0.40 and 1.71 for predicting no change", "least_change_taken_as_resolved": "0.8 eV"}}, "failed": {"a barrier's change between two metals on one substrate": "an error of 0.44 eV, against a bar of 0.40 and 0.38 for predicting no change", "work of separation": "an error in a change of 1.04 J/m², against a bar of 0.45 and 0.54 for predicting no change"}}, "known_limit": "Against measurements of liquid metals on crystals with a gap, this method's works of separation did worse than predicting no change. They are those of ideal, clean faces, and can be many times the measured ones, above all on diamond, SiC and nitrides. Our DFT code often warns that a k-mesh, which is shifted off Γ, lacks the crystal's symmetry. For 107 bulk crystals with that warning, the HSE06 gaps were within 0.1 eV of VASP's. Its effect on the slabs is untested.", "warnings": ["The 4f electrons of Pr are held in the core, as for a trivalent atom, by pslibrary's PAW files with an added f projector that was set by agreement with VASP.", "Nothing tests how far the two crystals would react in time, or whether this interface could be grown. Other faces, endings or oxygen contents can give very different values."], "substrate": {"formula": "Mg2Ge", "space_group": "Fm-3m", "lattice_lengths_A": [6.343, 6.343, 6.343], "face": "(110)", "cells_in_the_ending": 1, "outer_planes_before_relaxing": "Mg₂Ge, Mg₂Ge at 2.2 Å", "on_the_relaxed_bare_face": "each element's outermost atom lies at a depth of 0.0 Å for Ge and 0.1 Å for Mg", "hse06_gap_eV": 0.42, "r2scan_rvv10_gap_without_spin_orbit_coupling_eV": 0.39, "spin_orbit_coupling_included": true, "bare_ionisation_energy_eV": 4.13, "bare_electron_affinity_eV": 3.71}, "film": {"formula": "PrCd", "space_group": "Pm-3m", "lattice_lengths_A": [3.85, 3.85, 3.85], "face": "(110)", "cells_in_the_ending": 1, "outer_planes_before_relaxing": "PrCd, PrCd at 2.7 Å", "on_the_relaxed_bare_face": "each element's outermost atom lies at a depth of 0.0 Å for Cd and 0.1 Å for Pr", "note": "The lattice lengths are the unstrained crystal's, and the bare levels the strained film's.", "bare_work_function_eV": 3.5}, "fit": "4 cells of PrCd(110) on 3 of Mg₂Ge(110), with [001] along [1-1-2], in 85.3 Å² and 130 atoms; the film is strained by +0.9% and +0.9% in the plane and −0.8% along its normal", "values": {"electron_barrier_eV": 0.11, "hole_barrier_eV": 0.31, "work_of_separation_J_per_m2": 1.54, "shortest_distance_across_A": 2.79, "interface_dipole_eV": -0.33}, "standard_errors": {}, "definitions": {"electron_barrier_eV": "The substrate's conduction edge less the Fermi level.", "hole_barrier_eV": "The Fermi level less the substrate's valence edge.", "work_of_separation_J_per_m2": "The energy to part the interface into two relaxed slabs, with the film still strained.", "shortest_distance_across_A": "The shortest distance between an atom of the substrate and one of the film.", "interface_dipole_eV": "How far joining raises the film's levels against the substrate's, from where a common vacuum level puts them."}, "search": ["the learned potential PET-MAD, with D3's dispersion, relaxed 32 placings, and has a work of separation of 1.65 J/m² for this one", "Mg₂Ge ends, before relaxing and in one cell of its face, in Mg₂Ge, Mg₂Ge at 2.2 Å", "PrCd ends, before relaxing and in one cell of its face, in PrCd, PrCd at 2.7 Å", "the potential has no spin, and was given La in place of Pr"], "other_endings": [], "bonding": "shortest distance across 2.79 Å (Cd–Ge, the film's atom first); contacts within 1.17 times their covalent radii and 0.7 Å of both atoms' shortest: Cd–Ge 2.3 per nm² at 2.79–2.81 Å, Pr–Ge 4.7 per nm² at 2.87–3.42 Å, Cd–Mg 7.0 per nm² at 3.02–3.20 Å, Pr–Mg 9.4 per nm² at 3.19–3.69 Å", "structure": {"cell_A": [[4.485, 6.342, 0.0], [-8.97, 6.342, 0.0], [0.0, 0.0, 48.0]], "symbols": "Mg Mg Ge Mg Mg Ge Mg Mg Ge Mg Mg Ge Mg Mg Ge Mg Mg Ge Mg Mg Ge Mg Mg Ge Mg Mg Ge Mg Mg Ge Mg Mg Ge Mg Mg Ge Mg Mg Ge Mg Mg Ge Mg Mg Ge Mg Mg Ge Mg Mg Ge Mg Mg Ge Mg Mg Ge Mg Mg Ge Mg Mg Ge Mg Mg Ge Mg Mg Ge Mg Mg Ge Mg Mg Ge Mg Mg Ge Mg Mg Ge Mg Mg Ge Mg Mg Ge Mg Mg Ge Pr Cd Pr Cd Pr Cd Pr Cd Pr Cd Pr Cd Pr Cd Pr Cd Pr Cd Pr Cd Pr Cd Pr Cd Pr Cd Pr Cd Pr Cd Pr Cd Pr Cd Pr Cd Pr Cd Pr Cd", "substrate_atoms": 90, "positions_from_the_learned_potential_A": [[-4.48, 10.97, 7.11], [-4.48, 8.06, 7.11], [-2.24, 9.51, 7.02], [-2.24, 7.95, 9.26], [-2.24, 11.07, 9.26], [-4.48, 6.34, 9.23], [-4.48, 11.1, 11.53], [-4.48, 7.93, 11.53], [-2.24, 9.51, 11.53], [-2.24, 7.93, 13.77], [-6.73, 4.76, 13.77], [-4.48, 6.34, 13.77], [-4.48, 11.1, 16.02], [-4.48, 7.93, 16.02], [-2.24, 9.51, 16.02], [-2.24, 7.93, 18.26], [-2.24, 11.1, 18.26], [-4.48, 6.34, 18.26], [-4.48, 11.1, 20.5], [-4.48, 7.93, 20.5], [-2.24, 9.51, 20.5], [-2.24, 7.92, 22.72], [-6.72, 4.76, 22.75], [-4.48, 6.35, 22.76], [-4.49, 11.04, 25.03], [-4.49, 7.97, 25.03], [-2.2, 9.51, 24.95], [-2.11, 7.93, 27.28], [-6.56, 4.65, 27.17], [-4.59, 6.57, 27.36], [0.0, 4.63, 7.11], [0.0, 1.71, 7.11], [-6.73, 9.51, 7.02], [-6.73, 7.95, 9.26], [2.24, 4.73, 9.26], [0.0, 0.0, 9.23], [-0.0, 4.76, 11.53], [0.0, 1.59, 11.53], [2.24, 3.17, 11.53], [-6.73, 7.93, 13.77], [2.24, 4.76, 13.77], [0.0, 0.0, 13.77], [-0.0, 4.76, 16.02], [0.0, 1.59, 16.02], [2.24, 3.17, 16.02], [-6.73, 7.93, 18.26], [2.24, 4.76, 18.26], [0.0, 0.0, 18.26], [-0.0, 4.76, 20.5], [0.0, 1.59, 20.5], [2.24, 3.17, 20.5], [-6.74, 7.92, 22.75], [2.24, 4.76, 22.72], [4.47, 6.33, 22.77], [-0.03, 4.74, 24.89], [-0.06, 1.51, 25.04], [2.19, 3.17, 24.95], [-6.91, 8.02, 27.17], [2.1, 4.76, 27.28], [-4.38, 12.44, 27.36], [-4.48, 4.63, 7.11], [0.0, 8.06, 7.11], [-2.24, 3.17, 7.02], [-2.24, 1.61, 9.26], [-2.24, 4.73, 9.26], [0.0, 6.34, 9.23], [-4.48, 4.76, 11.53], [-0.0, 7.93, 11.53], [-2.24, 3.17, 11.53], [2.24, 7.93, 13.77], [-2.24, 4.76, 13.77], [0.0, 6.34, 13.77], [-4.48, 4.76, 16.02], [-0.0, 7.93, 16.02], [-2.24, 3.17, 16.02], [2.24, 7.93, 18.26], [-2.24, 4.76, 18.26], [0.0, 6.34, 18.26], [-4.48, 4.76, 20.5], [-0.0, 7.93, 20.5], [-2.24, 3.17, 20.5], [-2.24, 1.59, 22.73], [-2.25, 4.76, 22.73], [-0.0, 6.34, 22.68], [-4.44, 4.82, 25.02], [0.02, 7.94, 24.89], [-2.25, 3.17, 25.04], [2.2, 7.94, 27.38], [-2.21, 4.76, 27.37], [-0.0, 6.35, 26.98], [-4.5, 9.52, 40.98], [-1.13, 9.52, 40.77], [-2.27, 7.93, 38.09], [-3.38, 11.11, 38.33], [-4.51, 9.53, 35.41], [-1.15, 9.53, 35.41], [-2.35, 7.95, 32.51], [-3.33, 11.09, 32.57], [-4.5, 9.55, 29.27], [-1.18, 9.56, 29.73], [-0.01, 6.35, 40.98], [3.35, 6.35, 40.77], [2.22, 4.76, 38.09], [1.1, 7.94, 38.33], [-0.02, 6.36, 35.41], [3.34, 6.36, 35.41], [2.38, 4.68, 32.49], [0.99, 7.7, 32.83], [0.01, 6.34, 29.89], [3.4, 6.52, 29.83], [-6.74, 6.35, 40.98], [-3.37, 6.35, 40.77], [-4.51, 4.76, 38.09], [-5.63, 7.94, 38.33], [-6.75, 6.36, 35.41], [-3.39, 6.36, 35.41], [-4.4, 4.65, 32.65], [-5.61, 7.9, 32.59], [-6.69, 6.33, 29.92], [-3.35, 6.27, 29.83], [-2.25, 3.18, 40.98], [1.11, 3.18, 40.77], [-0.03, 1.59, 38.09], [-1.14, 4.77, 38.33], [-2.27, 3.19, 35.41], [1.1, 3.19, 35.41], [-0.05, 1.64, 32.66], [-0.91, 4.93, 32.82], [-2.31, 3.21, 30.57], [1.11, 3.08, 29.72]], "relaxed_positions_A": [[-4.48, 10.97, 7.11], [-4.48, 8.06, 7.11], [-2.24, 9.51, 7.02], [-2.24, 7.95, 9.26], [-2.24, 11.07, 9.26], [-4.48, 6.34, 9.23], [-4.48, 11.1, 11.53], [-4.48, 7.93, 11.53], [-2.24, 9.51, 11.53], [-2.24, 7.93, 13.77], [-6.73, 4.76, 13.77], [-4.48, 6.34, 13.77], [-4.48, 11.1, 16.02], [-4.48, 7.93, 16.02], [-2.24, 9.51, 16.02], [-2.24, 7.93, 18.26], [-2.24, 11.1, 18.26], [-4.48, 6.34, 18.26], [-4.48, 11.1, 20.5], [-4.48, 7.93, 20.5], [-2.24, 9.51, 20.5], [-2.24, 7.92, 22.74], [-6.72, 4.76, 22.77], [-4.48, 6.35, 22.79], [-4.49, 11.04, 25.06], [-4.48, 7.94, 25.09], [-2.21, 9.5, 24.99], [-2.15, 7.94, 27.35], [-6.6, 4.63, 27.23], [-4.55, 6.49, 27.46], [0.0, 4.63, 7.11], [0.0, 1.71, 7.11], [-6.73, 9.51, 7.02], [-6.73, 7.95, 9.26], [2.24, 4.73, 9.26], [0.0, 0.0, 9.23], [0.0, 4.76, 11.53], [0.0, 1.59, 11.53], [2.24, 3.17, 11.53], [-6.73, 7.93, 13.77], [2.24, 4.76, 13.77], [0.0, 0.0, 13.77], [0.0, 4.76, 16.02], [0.0, 1.59, 16.02], [2.24, 3.17, 16.02], [-6.73, 7.93, 18.26], [2.24, 4.76, 18.26], [0.0, 0.0, 18.26], [0.0, 4.76, 20.5], [0.0, 1.59, 20.5], [2.24, 3.17, 20.5], [-6.74, 7.92, 22.77], [2.24, 4.75, 22.74], [4.48, 6.32, 22.77], [-0.01, 4.77, 24.89], [-0.04, 1.52, 25.03], [2.2, 3.15, 24.99], [-6.91, 7.98, 27.22], [2.06, 4.74, 27.32], [-4.44, 12.43, 27.41], [-4.48, 4.63, 7.11], [0.0, 8.06, 7.11], [-2.24, 3.17, 7.02], [-2.24, 1.61, 9.26], [-2.24, 4.73, 9.26], [0.0, 6.34, 9.23], [-4.48, 4.76, 11.53], [0.0, 7.93, 11.53], [-2.24, 3.17, 11.53], [2.24, 7.93, 13.77], [-2.24, 4.76, 13.77], [0.0, 6.34, 13.77], [-4.48, 4.76, 16.02], [0.0, 7.93, 16.02], [-2.24, 3.17, 16.02], [2.24, 7.93, 18.26], [-2.24, 4.76, 18.26], [0.0, 6.34, 18.26], [-4.48, 4.76, 20.5], [0.0, 7.93, 20.5], [-2.24, 3.17, 20.5], [-2.22, 1.59, 22.73], [-2.25, 4.76, 22.74], [0.01, 6.35, 22.68], [-4.44, 4.8, 25.06], [0.04, 7.97, 24.88], [-2.22, 3.19, 25.03], [2.28, 7.94, 27.36], [-2.08, 4.81, 27.31], [0.03, 6.42, 26.97], [-4.49, 9.53, 40.91], [-1.12, 9.53, 40.69], [-2.26, 7.94, 38.01], [-3.38, 11.13, 38.25], [-4.5, 9.54, 35.33], [-1.14, 9.54, 35.33], [-2.2, 7.9, 32.63], [-3.45, 10.93, 32.46], [-4.67, 9.66, 29.41], [-1.49, 9.42, 29.9], [-0.0, 6.36, 40.91], [3.36, 6.36, 40.69], [2.22, 4.77, 38.01], [1.11, 7.96, 38.25], [-0.02, 6.37, 35.33], [3.35, 6.37, 35.33], [2.28, 4.79, 32.54], [1.14, 7.88, 32.79], [0.05, 6.3, 29.85], [3.42, 6.72, 29.9], [-6.73, 6.36, 40.91], [-3.37, 6.36, 40.69], [-4.5, 4.77, 38.01], [-5.62, 7.96, 38.25], [-6.74, 6.37, 35.33], [-3.38, 6.37, 35.33], [-4.56, 4.83, 32.7], [-5.48, 8.11, 32.44], [-6.64, 6.28, 29.96], [-3.28, 6.6, 29.96], [-2.25, 3.19, 40.91], [1.12, 3.19, 40.69], [-0.02, 1.6, 38.01], [-1.13, 4.78, 38.25], [-2.26, 3.2, 35.33], [1.1, 3.2, 35.33], [0.11, 1.55, 32.66], [-1.03, 4.72, 32.73], [-2.63, 3.34, 30.31], [0.97, 3.03, 29.79]], "largest_force_eV_per_A": 0.063}, "run_times": ["structure search with the learned potential PET-MAD and D3 (130 atoms): 160 s on 16 vCPUs (AMD EPYC).", "r²SCAN+rVV10 potentials and edges of a bulk crystal in our DFT code (3 atoms): 4 s on 16 vCPUs (AMD EPYC).", "HSE06 band edges of a bulk crystal in our DFT code (3 atoms): 9 s on 16 vCPUs (AMD EPYC).", "r²SCAN+rVV10 relaxation of a slab in our DFT code, 3 runs (40 to 130 atoms): 44 to 618 s each on 16 vCPUs (AMD EPYC).", "r²SCAN+rVV10 single point of a slab in our DFT code, 3 runs (40 to 130 atoms): 46 to 352 s each on 16 vCPUs (AMD EPYC)."]}